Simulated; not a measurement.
{"formula": "AuCr4Se8", "space_group": "F-43m", "property": "magnetocrystalline anisotropy and orbital moments", "method": {"name": "r²SCAN with spin–orbit coupling, by second variation with a local stand-in for r²SCAN's exchange–correlation kernel in the spins' response", "program": "dft", "known_error": "We haven't tested its orbital moments against measurements."}, "notes": ["Orbital moments are means over a site's atoms, within atomic spheres, in second variation, and positive where parallel to the atom's spin.", "The finest k-mesh has 125 points, with 158 empty bands and a smearing of 0.1 eV.", "An element's sites are numbered as they come in the structure.", "The remaining notes are on the crystal's structure and ground state.", "Without a U, r²SCAN can turn an insulating sulfide or selenide with moments into a metal, as r²SCAN did GaV₄S₈ in our tests, though most such metals had no gap in HSE06 either.", "r²SCAN can give a metal moments that are too large, or that the real one lacks, and can choose the wrong order."], "structure": {"cell": {"a": 10.429}, "sites": [["Au", "4a", 0, 0, 0], ["Cr", "16e", 0.3817, 0.3817, 0.3817], ["Se", "16e", 0.1383, 0.1383, 0.1383], ["Se", "16e", 0.6198, 0.6198, 0.6198]], "relaxed_in": "r²SCAN", "starting_structure": "a guess, made by putting other elements into a known structure and scaling its cell"}, "values": {"anisotropy_constant_MJ_per_m3": null, "spin_magnetisation_T": 0.42, "orbital_moments_μB": {"spins along a": {"Au": 0.042, "Cr": -0.012, "Se1": -0.002, "Se2": 0.006}}}, "ground_state": {"method": "r²SCAN", "program": "dft", "energy_above_hull_meV_per_atom": 46, "magnetic_order": "ferromagnetic"}, "notes_on_the_results": {"notes": ["Spin–orbit coupling is added to the collinear state by second variation. In r²SCAN the spin moments within atomic spheres are Au −0.13, Cr 2.79, Se1 −0.18, Se2 −0.20 μB.", "The crystal and its order are cubic, so to second order in the coupling no direction is favoured. The fourth-order constant that is left isn't calculated. In a metal it is usually some hundredths of a MJ/m³, but can be much more where an atom has a large orbital moment."]}, "run_times": {"this_property": ["r²SCAN single point with force-theorem magnetic anisotropy (13 atoms, 5×5×5 k-mesh, spin-polarised): 71 s on 4 vCPUs (AMD EPYC)."]}}